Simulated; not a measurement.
{"film": "amorphous In–Hf–Zn oxide (In:Hf:Zn = 3:1:2)", "defect": "an oxygen vacancy", "series": "Oxygen vacancies in amorphous In–Hf–Zn oxide (In:Hf:Zn = 3:1:2), from site to site", "method": "Plane-wave PAW DFT in our DFT code, at the one k-point (¼, ¼, ¼) and at the film's own fixed lattice. r²SCAN found the structures, with the middle of a smooth cutoff at 330 eV in the searches and then at 540 eV. HSE06, DD-PBE0 and HISS are single points at those structures, at 510 eV. DD-PBE0 has 1/ε∞ = 0.251 of exact exchange, by the film's calculated ε∞, and HISS is a double range-separated hybrid. An even number of electrons was relaxed without spin, and then tested for a lower magnetic state in r²SCAN, but in the hybrids only at saddles with a narrow gap. \"HSE06, relaxed\" is no single point, but has each structure converged again in HSE06. At each charge DFT relaxed starting structures about the site, and for a full shell that stayed there a learned potential proposed more. The lowest form at the site was taken, which needn't be the lowest in the cell. Where hops were searched, it then settled, step by step, into any lower minimum that it reaches with its electrons kept, either over less than 0.2 eV or, if that minimum is no hop away, by a way no higher than its lowest hop. Values are for the settled form unless they say otherwise. A vacancy lies at that O site of the perfect film which is left over when all O are matched to those by the least movement, so it can move while trapped electrons stay on some of the same metals. An ionised one often settles at another site, and its main level then includes that move. Annealing, which wasn't done, would let an ionised one find lower sites and the glass close up further about it, and so raise its levels. Where no other start held two electrons, some moved metals or an O by 1 to 3 Å to make room for them, and how fast such a form arises is unknown. A hop moves an O or H by over 1.5 Å to another site, or changes what an H is bonded to. It keeps any trapped electrons at every minimum and saddle on its way, and in r²SCAN has a barrier back of at least 0.15 eV. Its barrier is r²SCAN's highest saddle over the start, with no zero-point energy or correction for images. Where it has several, those within 0.1 eV of that one were tested too, and some lower ones, as where its prefactor is large. Its rate adds the waiting time over any of them that lengthens the wait by a quarter or more in some method. An untested one may still be the slowest. A rate is along that one way, and counts no time in any minimum but the start. A hop's end may fall further. A single hop may be undone, so these aren't the activation energies of diffusion. Climbing-image nudged elastic bands (NEBs) ran towards the likeliest neighbouring minima. A saddle was sought at each hump, and any that converged was relaxed down both sides, until saddles, or NEBs with no hump, joined the two ends, or a few rounds had run. The lowest hops found are given, with each sort of end in turn. Rates are from harmonic transition-state theory with quantum modes and no thermal expansion, times Skodje and Truhlar's tunnelling factor for a parabolic barrier. A prefactor is one saddle's rate divided by exp(−barrier/kT), so it includes the zero-point energy, which the barrier leaves out. Every method's rate has r²SCAN's prefactor, in which any other mode within 15 cm⁻¹ of zero counts as 15. The modes are the whole cell's, at the lower cutoff. Structures and charges are r²SCAN's. A metal counts as bonded to O and to H within 2.65 and 2.45 Å for In, 2.75 and 2.45 Å for Hf and 2.5 and 2.25 Å for Zn. A bond to O is broken or made if it passes that by 0.15 Å on both sides. Coordinates are in Å from the O, the vacant site, the H or the middle of two H.", "film's_making": "The film is modelled by 6 cubic and periodic cells of 145 atoms, with no surface and no hydrogen of their own. They're fully oxidised (In at +3, Hf at +4, Zn at +2), so no cation dopes them, and they have no carriers. A learned potential cooled each from a melt, at 30 K/ps from 1,900 to 700 K, at no pressure. Its cations began mixed at random, and cells so small can't show whether they would separate. 1 more of this film's cells was dropped for beginning to crystallise. r²SCAN relaxed the cells to zero pressure, though a cube keeps a shear stress, mostly of 1 to 2 GPa, and aged them: it put a vacancy (neutral, and +2) or a proton at each O, or a hydride beside each metal atom, relaxed, undid that and relaxed again, and kept forms that were over 0.04 eV lower with no O–O or metal–metal bond. A wider search can still find lower ones. A sputtered or ALD film isn't made so, and its structure may differ.", "known_errors": "A random sample of defects was repeated, across some tens of amorphous oxides of In or Sn with various other cations. At the same structures, 55 r²SCAN barriers differed in VASP by 0.04 eV (root mean square; 5% of their mean). Against the RPA at the same structures, 227 barriers differed by 14% of their mean in r²SCAN, 8% in HSE06, 7% in DD-PBE0 and 18% in HISS (root mean squares). On average r²SCAN's were 7% lower, and HISS's 7% higher. The following tests are of the same methods in amorphous In–Ga–Zn oxides, and not in this film. At 34 sites r²SCAN's search was repeated with twice the effort and another seed. Of their 50 lowest barriers, 37 stayed within 0.05 eV. The rest moved by a median of 24%, and three several-fold, mostly as the defect began in another form. At the full cutoff and with opposite finite differences, 12 hops' r²SCAN prefactors moved by 0.08 of a decade (root mean square; 20%), but the harmonic approximation itself wasn't tested. Converged again in cells eight times as large, in r²SCAN at the lower cutoff, 61 barriers moved by 0.10 eV (root mean square; 12% of their mean), and most where the defect rearranges the film widely. Nine more had saddles whose filled level lay over r²SCAN's conduction edge or within 0.3 eV of it, and at least four of those ionised. Even with their electrons kept at the defect, the nine fell by 25% on average (17% in HSE06 at those structures), and two by over 75%. ", "lab_check": "Nothing that this method gives for defects in this film has been checked against measurements. Against six measured amorphous oxides with Sn or Mg, HSE06's gaps were on average 31% too narrow, and HISS's and DD-PBE0's 12 and 15% off (root mean squares). What follows is of the same method in oxides of In, Ga and Zn alone. We found no measured barrier or rate that is known to be this defect's, so these values are unchecked. Models of films' anneals and transistors' drift that were built on like calculations have missed their tests against measurements.", "cell": {"atoms": "In30 Hf10 Zn20 O85", "side_Å": 12.23, "film's_density_g/cm³": 7.16}, "site": "cell 6, site 97 (In2Zn2), an O that was chosen at random, apart from its cell's others", "charges": [{"charge": "+2", "start": {"vacant_O_site_in_the_perfect_film,_which_isn't_the_chosen_one": {"its_metals_(and_how_many_O_each_has)": "Zn at 1.95 Å (5 O), In at 2.07 Å (6 O), Hf at 2.21 Å (7 O)", "Bader_charge_e": -1.28, "electron's_potential_energy_over_the_mean_at_O_eV": 1.14}}, "search": "22 relaxations at neighbouring places, 27 NEBs and 28 saddles", "hops": [{"hop": "the vacancy moves", "saddles_on_the_way": 1, "film's_change": {"furthest_move": "O by 1.65 Å", "move_over_0.5_Å": "3 O and 1 In", "bonds_broken": "3 In–O and 2 Zn–O", "bonds_made": "1 In–O"}, "saddle": {"its_unstable_mode_moves_most": "O", "moving_O's_metals": "Zn at 1.85 Å (4 O), Hf at 2.16 Å (6 O), In at 2.48 Å (5 O)", "atoms_within_3.5_Å_of_the_moving_O_xyz": "O 0.00 0.00 0.00; Zn 1.32 0.86 -0.98; Hf -0.31 -2.07 -0.54; In 1.01 1.53 1.66; O -1.25 -2.01 1.22; O 0.68 -1.47 -2.21; In -1.90 1.25 -1.65; O 0.84 2.69 -0.03; Zn -0.64 -0.95 2.73; O -0.68 1.06 2.76; O 2.33 0.10 2.30; O -2.37 2.27 0.15; O 1.51 -2.93 0.30; O -1.83 -2.00 -1.90", "imaginary_wavenumber_cm⁻¹": 128}, "end": {"metals_about_the_emptied_site": "In2HfZn"}, "end_over_the_start_eV": {"r²SCAN": 0.75, "HSE06": 0.73, "DD-PBE0": 0.73, "HISS": 0.69, "HSE06, relaxed": 0.72}, "barrier_eV": {"r²SCAN": 1.02, "HSE06": 1.05, "DD-PBE0": 1.06, "HISS": 1.08, "HSE06, relaxed": 1.06}, "barrier's_range_across_methods": {"eV": 0.06, "percent_of_their_mean": 6}, "repeats": [{"method": "Exact exchange with RPA correlation in our DFT code, on r²SCAN's orbitals, with a screening cutoff of 200 eV and at the same k-point and structures. The program warns of so coarse a mesh, but in one InGaZnO₄ cell a 2×2×2 one moved a level and two barriers by under 0.01 eV (about 1% of a barrier).", "barrier_eV": 1.14}], "zero-point_change_eV": 0.03, "rates": {"100 °C": {"prefactor_THz": 3.7, "log10_of_the_rate_per_second": {"r²SCAN": -1.2, "HSE06": -1.7, "DD-PBE0": -1.7, "HISS": -2.1, "HSE06, relaxed": -1.7}, "range_in_decades": 0.9}, "250 °C": {"prefactor_THz": 4.4, "log10_of_the_rate_per_second": {"r²SCAN": 2.8, "HSE06": 2.5, "DD-PBE0": 2.4, "HISS": 2.2, "HSE06, relaxed": 2.5}, "range_in_decades": 0.6}, "400 °C": {"prefactor_THz": 4.7, "log10_of_the_rate_per_second": {"r²SCAN": 5.0, "HSE06": 4.8, "DD-PBE0": 4.7, "HISS": 4.6, "HSE06, relaxed": 4.8}, "range_in_decades": 0.5}}}, {"hop": "the vacancy moves", "saddles_on_the_way": 2, "at_the_highest": "a rearrangement on the way", "film's_change": {"furthest_move": "O by 2.43 Å", "move_over_0.5_Å": "2 O and 2 Zn", "bonds_broken": "1 Hf–O and 4 Zn–O", "bonds_made": "1 In–O and 2 Zn–O"}, "saddle": {"its_unstable_mode_moves_most": "O", "moving_O's_metals": "Hf at 2.03 Å (6 O), In at 2.05 Å (5 O)", "atoms_within_3.5_Å_of_the_moving_O_xyz": "O 0.00 0.00 0.00; Hf 1.18 -1.62 0.28; In -0.76 1.55 -1.10; Zn 2.35 1.09 -0.18; O 1.75 -1.28 -1.64; O 2.42 -0.21 1.22; O 0.25 -1.97 2.03; O -0.09 0.51 -2.96; O -1.14 2.68 0.82; O -2.73 0.85 -1.19; In -2.97 0.65 0.89", "imaginary_wavenumber_cm⁻¹": 126}, "end": {"metals_about_the_emptied_site": "Hf2Zn"}, "end_over_the_start_eV": {"r²SCAN": 1.06, "HSE06": 1.02, "DD-PBE0": 1.02, "HISS": 0.97, "HSE06, relaxed": 1.01}, "barrier_eV": {"r²SCAN": 1.31, "HSE06": 1.27, "DD-PBE0": 1.28, "HISS": 1.24, "HSE06, relaxed": 1.28}, "barrier's_range_across_methods": {"eV": 0.06, "percent_of_their_mean": 5}, "zero-point_change_eV": 0.05, "rates": {"100 °C": {"prefactor_THz": 1.6, "log10_of_the_rate_per_second": {"r²SCAN": -5.5, "HSE06": -5.0, "DD-PBE0": -5.1, "HISS": -4.6, "HSE06, relaxed": -5.0}, "range_in_decades": 0.9}, "250 °C": {"prefactor_THz": 2.1, "log10_of_the_rate_per_second": {"r²SCAN": -0.3, "HSE06": 0.1, "DD-PBE0": 0.0, "HISS": 0.4, "HSE06, relaxed": 0.0}, "range_in_decades": 0.6}, "400 °C": {"prefactor_THz": 2.4, "log10_of_the_rate_per_second": {"r²SCAN": 2.6, "HSE06": 2.8, "DD-PBE0": 2.8, "HISS": 3.1, "HSE06, relaxed": 2.8}, "range_in_decades": 0.5}}}, {"hop": "the vacancy moves", "saddles_on_the_way": 1, "film's_change": {"furthest_move": "O by 2.69 Å", "move_over_0.5_Å": "3 O, 2 Zn and 1 In", "bonds_broken": "3 In–O and 3 Zn–O", "bonds_made": "5 In–O, 1 Hf–O and 1 Zn–O"}, "saddle": {"its_unstable_mode_moves_most": "O", "moving_O's_metals": "Zn at 1.91 Å (4 O), In at 2.05 Å (5 O), Zn at 2.25 Å (5 O), In at 2.44 Å (6 O)", "atoms_within_3.5_Å_of_the_moving_O_xyz": "O 0.00 0.00 0.00; Zn 0.16 -1.88 0.30; In 1.31 0.50 -1.49; Zn -0.38 2.15 0.56; In -1.90 0.63 -1.40; O -0.24 1.97 -1.54; O -1.74 -0.46 2.31; O 0.08 -2.60 -1.54; O -2.49 1.79 0.36; O -2.79 -1.17 -0.80; O -0.46 1.90 2.50; O 1.75 -2.50 1.30; O 2.89 -1.00 -1.29; O -1.41 -3.02 0.90", "imaginary_wavenumber_cm⁻¹": 44}, "end": {"metals_about_the_emptied_site": "In2Zn"}, "end_over_the_start_eV": {"r²SCAN": 1.11, "HSE06": 1.11, "DD-PBE0": 1.11, "HISS": 1.15, "HSE06, relaxed": 1.1}, "barrier_eV": {"r²SCAN": 1.43, "HSE06": 1.4, "DD-PBE0": 1.41, "HISS": 1.46, "HSE06, relaxed": 1.4}, "barrier's_range_across_methods": {"eV": 0.06, "percent_of_their_mean": 4}, "zero-point_change_eV": 0.01, "rates": {"100 °C": {"prefactor_THz": 36.0, "log10_of_the_rate_per_second": {"r²SCAN": -5.8, "HSE06": -5.4, "DD-PBE0": -5.4, "HISS": -6.2, "HSE06, relaxed": -5.4}, "range_in_decades": 0.8}, "250 °C": {"prefactor_THz": 40.0, "log10_of_the_rate_per_second": {"r²SCAN": -0.2, "HSE06": 0.1, "DD-PBE0": 0.1, "HISS": -0.5, "HSE06, relaxed": 0.1}, "range_in_decades": 0.6}, "400 °C": {"prefactor_THz": 43.0, "log10_of_the_rate_per_second": {"r²SCAN": 2.9, "HSE06": 3.1, "DD-PBE0": 3.1, "HISS": 2.7, "HSE06, relaxed": 3.1}, "range_in_decades": 0.5}}}]}, {"charge": "0", "start": {"vacant_O_site_in_the_perfect_film": {"its_metals_(and_how_many_O_each_has)": "Zn at 1.96 Å (4 O), In at 2.11 Å (6 O), In at 2.13 Å (6 O), Zn at 2.18 Å (5 O)", "Bader_charge_e": -1.31, "electron's_potential_energy_over_the_mean_at_O_eV": 0.37}, "trapped_electrons": {"of_the_highest_filled_level": "In with 5 O has 12% (and gains 0.40 e), In with 5 O has 10% (and gains 0.35 e)", "closest_of_those_metals": "In–In at 3.08 Å, against 3.22 in the perfect film"}}, "search": "12 relaxations at neighbouring places, 11 NEBs and 11 saddles", "ionising": "It can give electrons to the conduction band. In r²SCAN the lowest such way found has its top 0.16 eV over the start. That is only an upper bound, and has no rate, since the band lies well over its true edge at this k-point. That way is lower than any hop that was found at this charge, so in r²SCAN it would probably ionise first.", "hops": [{"hop": "the vacancy moves", "saddles_on_the_way": 1, "film's_change": {"furthest_move": "O by 2.42 Å", "move_over_0.5_Å": "1 O", "bonds_broken": "2 In–O", "bonds_made": "1 In–O and 1 Zn–O"}, "saddle": {"its_unstable_mode_moves_most": "O", "moving_O's_metals": "Zn at 1.99 Å (4 O), In at 2.02 Å (5 O), In at 2.18 Å (5 O)", "atoms_within_3.5_Å_of_the_moving_O_xyz": "O 0.00 0.00 0.00; Zn 1.45 0.75 1.13; In -0.70 -1.39 -1.28; In -1.27 1.75 -0.21; O 0.74 2.43 0.34; O -2.17 0.34 -1.63; In -1.22 -0.05 2.50; O 1.04 -2.70 -0.84; O 2.82 -0.62 0.93; O 0.91 0.28 2.96; In 2.64 -1.33 -0.98; O 0.10 -2.21 2.24; Zn 1.26 2.27 -1.89; O -1.68 -2.92 -0.29; O -0.58 2.64 -2.16", "imaginary_wavenumber_cm⁻¹": 203}, "end": {"trapped_electrons": {"of_the_highest_filled_level": "In with 4 O has 25% (and gains 0.78 e), In with 4 O has 11% (and gains 0.33 e)", "closest_of_those_metals": "In–In at 3.02 Å, against 3.69 in the perfect film"}, "metals_about_the_emptied_site": "In3Zn"}, "end_over_the_start_eV": {"r²SCAN": -0.59, "HSE06": -0.62, "DD-PBE0": -0.66, "HISS": -0.8, "HSE06, relaxed": -0.58}, "barrier_eV": {"r²SCAN": 0.87, "HSE06": 1.01, "DD-PBE0": 1.02, "HISS": 1.16, "HSE06, relaxed": 1.04}, "barrier's_range_across_methods": {"eV": 0.29, "percent_of_their_mean": 29}, "repeats": [{"method": "Exact exchange with RPA correlation in our DFT code, on r²SCAN's orbitals, with a screening cutoff of 200 eV and at the same k-point and structures. The program warns of so coarse a mesh, but in one InGaZnO₄ cell a 2×2×2 one moved a level and two barriers by under 0.01 eV (about 1% of a barrier).", "barrier_eV": 0.95}], "zero-point_change_eV": -0.04, "rates": {"100 °C": {"prefactor_THz": 30.0, "log10_of_the_rate_per_second": {"DD-PBE0": -0.3, "HISS": -2.2, "HSE06, relaxed": -0.6}, "range_in_decades": 1.9}, "250 °C": {"prefactor_THz": 27.0, "log10_of_the_rate_per_second": {"DD-PBE0": 3.6, "HISS": 2.3, "HSE06, relaxed": 3.4}, "range_in_decades": 1.3}, "400 °C": {"prefactor_THz": 25.0, "log10_of_the_rate_per_second": {"DD-PBE0": 5.8, "HISS": 4.7, "HSE06, relaxed": 5.6}, "range_in_decades": 1.0}}, "notes": ["At the saddle, in r²SCAN and HSE06, the highest filled level lies over the conduction edge or within 0.3 eV of it, so in a larger cell the band may take its electrons."]}], "notes": ["The search went on past any minimum in which its electrons stayed on the same two metals, or in the same lone pair of a Sn, Sb or Ge, and counted that as its own site.", "At the start, in r²SCAN, the highest filled level lies over the conduction edge or within 0.3 eV of it, so in a larger cell the band may take its electrons."]}], "note_on_the_runs": "A run of rough relaxations has up to four, with the time of all and the steps of the longest.", "run_times": ["rough r²SCAN relaxations of a search, in our DFT code, 10 runs (144 atoms): 157 to 2,083 s each on 4 vCPUs (AMD EPYC, Intel Xeon).", "rough r²SCAN bands, with their saddles and descents, in our DFT code, 38 runs (144 atoms): 437 to 3,505 s each on 4 vCPUs (AMD EPYC, Intel Xeon).", "r²SCAN saddle search and single point, in our DFT code, 5 runs (144 atoms): 398 to 770 s each on 8 vCPUs (Intel Xeon).", "single points in HSE06, DD-PBE0, HISS, with the search for lower states, in our DFT code, 8 runs (144 atoms): 46 to 137 s each on one H100.", "HSE06 saddle search and single point, in our DFT code, 4 runs (144 atoms): 29 to 50 s each on one H100.", "r²SCAN relaxation and single point, in our DFT code, 4 runs (144 atoms): 414 to 831 s each on 8 vCPUs (Intel Xeon).", "HSE06 relaxation and single point, in our DFT code, 4 runs (144 atoms): 23 to 33 s each on one H100.", "the whole cell's rough r²SCAN force constants, by finite differences, in our DFT code, 6 runs (144 atoms): 156 to 173 s each on one H100.", "single point with r²SCAN, then the RPA, in our DFT code, 4 runs (144 atoms): 70 to 82 s each on one H100."]}